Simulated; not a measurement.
{"formula": "Bi6GaNb3O18", "space_group": "P1", "property": "elastic stiffness", "method": {"name": "r²SCAN, from the stresses under strains of about 1% with the atoms relaxed, at 0 K", "program": "dft", "known_error": "In our tests of r²SCAN on semiconductors and insulators without moments, the bulk modulus was typically 6% from the measured one (167 crystals), and the shear modulus 4%, mostly too high (57)."}, "notes": ["The constants are the independent ones, in Voigt's notation, with x along a and y in the plane of a and b.", "The first three moduli are a polycrystal's, as Hill's means of Reuss's and Voigt's bounds, and they give the sound speeds and the Debye temperature. The hydrostatic bulk modulus is a single crystal's, in the limit of zero pressure. The minimum conductivity is Cahill's estimate of what vibrations alone would carry in the same solid fully disordered, at high temperature, and isn't the crystal's.", "An elastically stable crystal can still have unstable vibrations.", "The values leave out spin–orbit coupling."], "values": {"bulk_modulus_GPa": 75.7, "shear_modulus_GPa": 47.5, "young_modulus_GPa": 118, "poisson_ratio": 0.24, "elastically_stable": true, "elastic_constants_GPa": {"C11": 173, "C12": 12.9, "C13": 67.7, "C22": 142, "C23": 50.9, "C33": 114, "C44": 50.7, "C55": 59.5, "C66": 43.8, "C14": -6.1, "C15": -5.4, "C16": 4.8, "C24": -8.1, "C25": -5.0, "C26": 1.2, "C34": -6.3, "C35": 3.8, "C36": 5.3, "C45": 1.0, "C46": -0.4, "C56": -4.0}, "density_g_per_cm3": 8.24, "hydrostatic_bulk_modulus_GPa": 74.6, "bulk_modulus_bounds_GPa": [74.6, 76.8], "shear_modulus_bounds_GPa": [44.5, 50.6], "universal_anisotropy_index": 0.72, "bulk_over_shear_modulus": 1.59, "young_moduli_along_x_y_z_GPa": [129, 115, 70.9], "linear_compressibilities_along_x_y_z_per_TPa": [3.8, 5.3, 4.3], "longitudinal_sound_speed_km_per_s": 4.11, "transverse_sound_speed_km_per_s": 2.4, "mean_sound_speed_km_per_s": 2.66, "debye_temperature_K": 332, "minimum_lattice_thermal_conductivity_W_per_m_K": 0.87}, "structure": {"cell": {"a": 5.432, "b": 5.49, "c": 13.039, "alpha": 90.24, "beta": 101.51, "gamma": 90.21}, "sites": [["Bi", "1a", 0, 0, 0], ["Bi", "1a", 0.0409, 0.5144, 0.1953], ["Bi", "1a", 0.2663, 0.5078, 0.6199], ["Bi", "1a", 0.4441, 0.4639, 0.9945], ["Bi", "1a", 0.5848, 0.9917, 0.2002], ["Bi", "1a", 0.7445, 0.0106, 0.6211], ["Ga", "1a", 0.333, 0.0629, 0.7776], ["Nb", "1a", 0.1657, 0.0575, 0.4316], ["Nb", "1a", 0.6684, 0.5599, 0.4326], ["Nb", "1a", 0.8399, 0.5674, 0.7833], ["O", "1a", 0.0281, 0.3027, 0.7362], ["O", "1a", 0.0339, 0.0564, 0.2916], ["O", "1a", 0.095, 0.797, 0.7381], ["O", "1a", 0.2494, 0.2729, 0.1019], ["O", "1a", 0.2681, 0.7708, 0.1034], ["O", "1a", 0.327, 0.1059, 0.6095], ["O", "1a", 0.3458, 0.0925, 0.9219], ["O", "1a", 0.3718, 0.3733, 0.4339], ["O", "1a", 0.4658, 0.8763, 0.4358], ["O", "1a", 0.5276, 0.3877, 0.7738], ["O", "1a", 0.64, 0.8843, 0.773], ["O", "1a", 0.6606, 0.5849, 0.2916], ["O", "1a", 0.674, 0.6036, 0.6046], ["O", "1a", 0.7517, 0.273, 0.1021], ["O", "1a", 0.7765, 0.7728, 0.1051], ["O", "1a", 0.9075, 0.3034, 0.4722], ["O", "1a", 0.969, 0.8019, 0.4761], ["O", "1a", 0.9667, 0.5604, 0.9239]], "relaxed_in": "r²SCAN", "starting_structure": "a guess, made by putting other elements into another crystal's structure, and relaxing or resizing it with learned potentials"}, "ground_state": {"method": "r²SCAN", "program": "dft", "energy_above_hull_meV_per_atom": 5, "magnetic_order": "none"}, "notes_on_the_results": {"notes": ["The remaining notes are on the crystal's structure and ground state.", "Without spin–orbit coupling, a wide gap in r²SCAN of an oxide of Bi is typically within about 10% of the measured edge of absorption."]}, "run_times": {"this_property": ["r²SCAN relaxation in a fixed cell for the elastic constants, 13 runs (28 atoms, 60 k-points): from 58 s (5 steps) to 2.2 min (9 steps) on 16 vCPUs (AMD EPYC), summing to 21 min."]}}